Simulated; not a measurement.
{"series": "Pairs of Cd on a site of Ga with a defect on a site of N in wurtzite GaN, at the charge 0", "what_changes": "the partner", "about": "These values are gathered from the members' own records, and the series may have further members that aren't given here. A pair of members is compared in the methods that have both. The methods disagree on it if two put it in opposite orders, each by more than any stated margin, and it's otherwise too close to tell if one is within that margin. Signs are counted likewise. A percentage is null where the mean size is within the margin. Agreement between methods doesn't show that they're right.", "quantities": [{"quantity": "the relaxation volume, in Å³", "methods_and_checks": ["Plane-wave PAW DFT, from supercells' stresses, with each method on its own lattice. Against measurements, and as a share of their mean size, HSE06 missed the volumes of 12 dopants in Si, Ge, GaAs and diamond by 20% on average, the pressure shifts of 16 levels in Si, Ge, GaAs and InP by 19%, and the traceless dipoles of 6 defects in Si and diamond by 26%, with every clear sign right. Most of those levels' shifts are largely the band's own. No other host was checked, and so no oxide or nitride."], "members": [{"member": "As on a site of N", "HSE06": 23.7, "DD-r²SCAN": 23.4, "r²SCAN": 23.7}, {"member": "O on a site of N", "HSE06": 8.0, "DD-r²SCAN": 7.9, "r²SCAN": 8.1}, {"member": "P on a site of N", "HSE06": 21.1, "DD-r²SCAN": 20.9, "r²SCAN": 21.1}, {"member": "S on a site of N", "HSE06": 19.9, "DD-r²SCAN": 19.7, "r²SCAN": 20.0, "HSEsol": 19.2}, {"member": "a vacancy of N", "HSE06": 3.0, "DD-r²SCAN": 2.8, "r²SCAN": 2.6}], "agreement": {"margin": 0.7, "all methods": {"on_each_member's_sign": {"agree": 5, "disagree": 0}, "on_each_pair's_order": {"agree": 10, "disagree": 0}}, "DD-r²SCAN against HSE06": {"on_each_member's_sign": {"agree": 5, "disagree": 0}, "on_each_pair's_order": {"agree": 10, "disagree": 0}, "mean_difference": -0.2, "mean_absolute_difference_as_percent_of_the_mean_size": 1.3, "mean_absolute_difference_in_changes_between_members_as_percent_of_their_mean_size": 0.7}, "r²SCAN against HSE06": {"on_each_member's_sign": {"agree": 5, "disagree": 0}, "on_each_pair's_order": {"agree": 10, "disagree": 0}, "mean_difference": -0.04, "mean_absolute_difference_as_percent_of_the_mean_size": 0.8, "mean_absolute_difference_in_changes_between_members_as_percent_of_their_mean_size": 2.0}}}]}